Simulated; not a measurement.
{"formula": "InCr3S5", "space_group": "C2/m", "property": "effective masses", "method": {"name": "r²SCAN without spin–orbit coupling or phonons, as the bare bands' conductivity masses, averaged over each edge's carriers at 300 K", "program": "The DFT code and BoltzTraP2 26.3.1", "known_error": "We have no test on magnets or on bands as narrow as its holes', whose masses depend strongly on the functional, and whose real carriers often hop as small polarons."}, "notes": ["A carrier's mass is the harmonic mean over directions.", "The distance to the next band is the least at one k-point, among the states within 0.1 eV of the edge.", "Spin–orbit coupling on its heavy atoms can change the masses markedly.", "The moments are held in their order, which a real crystal may have lost at 300 K. Another order, even of nearly the same energy, can halve or double a heavy mass.", "The remaining notes are on the crystal's structure and ground state.", "r²SCAN can choose the wrong magnetic order, or give one to a crystal that really has none."], "caution": "The crystal's structure or ground state is in some doubt; see the notes after the results.", "structure": {"cell": {"a": 19.38, "b": 3.485, "c": 12.017, "beta": 121.88}, "sites": [["In", "4i", 0.2283, 0, 0.3116], ["Cr", "2a", 0, 0, 0], ["Cr", "2c", 0, 0, 0.5], ["Cr", "4i", 0.3362, 0, 0.1127], ["Cr", "4i", 0.4869, 0, 0.728], ["S", "4i", 0.0768, 0, 0.8939], ["S", "4i", 0.0899, 0, 0.4158], ["S", "4i", 0.2456, 0, 0.8821], ["S", "4i", 0.4195, 0, 0.8466], ["S", "4i", 0.4219, 0, 0.3503]], "relaxed_in": "r²SCAN", "starting_structure": "a guess, made by putting other elements into another crystal's structure, and relaxing or resizing it with learned potentials"}, "values": {"electron_mass_mₑ": 2.8, "electron_masses_by_direction_mₑ": {"along b": 1.3, "at 4° from a": 4.4, "at 4° from the normal to the ab plane": 27}, "electron_density_of_states_mass_mₑ": 4.8, "effective_density_of_conduction_states_at_300_K_per_cm3": 2.6e+20, "distance_to_the_next_conduction_band_of_its_spin_eV": 0.01, "hole_mass_mₑ": 3.9, "hole_masses_by_direction_mₑ": {"along a": 2.0, "along b": 5.6, "normal to the ab plane": 10}, "hole_density_of_states_mass_mₑ": 4.3, "effective_density_of_valence_states_at_300_K_per_cm3": 2.2e+20, "distance_to_the_next_valence_band_of_its_spin_eV": 0.04}, "ground_state": {"method": "r²SCAN", "program": "dft", "energy_above_hull_meV_per_atom": 2, "magnetic_order": "antiferromagnetic"}, "notes_on_the_results": {"notes": ["The magnetic cell is twice as large as the crystal's primitive cell. That folds the bands, so the next band can be the same one, brought from another wavevector.", "The remaining notes are on the crystal's structure and ground state.", "In its magnetic order, a distortion shifts atoms by up to 0.04 Å, which is averaged out in the structure that is given.", "Without a U, the gap in r²SCAN of a compound with moments on an open d shell can be several times too narrow."]}, "run_times": {"this_property": ["r²SCAN single point with band energies, 8 runs (36 atoms, 90 k-points, spin-polarised): from 58 s (bands at 2 k-points) to 6.2 min (bands at 160 k-points) on 16 vCPUs (AMD EPYC), summing to 32 min.", "BoltzTraP2, band interpolation and Boltzmann transport (36 atoms, 26 bands, 465 irreducible k-points): 5 s on 4 vCPUs (Intel Xeon).", "Together these used 8.5 vCPU-hours."]}}